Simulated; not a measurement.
{"formula": "Tl5At2Cl3", "space_group": "C2/m", "property": "orbital make-up of the electronic states", "method": {"name": "r²SCAN+rVV10, with Löwdin's projections of the states", "program": "our DFT code", "known_error": "In our tests on 61 crystals, our DFT code and VASP agreed within 0.05 eV on a centre and 1 point on a share nine times in ten, but another choice of orbitals often changes a share by 10 to 60% of itself, and typically moves a centre by 0.1 eV, or by 0.3 for an early metal's d and 0.7 for a metal's p."}, "notes": ["Our DFT code projects the states on free atoms' orbitals, made orthogonal by Löwdin's method, and our own script averages over energy, so counts and shares are approximate.", "A shell's centre is the mean energy of the middle 80% of its filled states, over all its element's atoms, and its marks are the means around their 10% and 90% points. Its count includes its share of the bonds, so a formally empty shell has one too.", "Energies are from the valence-band top, and states are counted down to −17 eV. A shell may have gaps between its marks, so its centre is a mean and needn't be a level. Weight in a distant band can pull a mark far out, and the centre too.", "The shares of the highest filled and the lowest empty state are means over any states that are degenerate with them. Those within 0.3 eV can differ, since a flatter band nearby can outweigh that state.", "The rest of the states lies in shells that aren't named, such as most elements' outer s, or in no orbital, as between the atoms.", "These states are calculated without spin–orbit coupling, which would split At 6p and Tl 6p.", "The remaining notes are on the crystal's structure and ground state.", "Nearly all the compounds of At from which the hull is built are copies of like elements' compounds, so a missing competing phase is likelier than usual.", "Spin–orbit coupling, left out unless a result names it, is strong in At. In our r²SCAN tests it raised four astatides' formation energies by 0.2 eV per At atom, lowered KAtF₄'s by as much, and narrowed the astatides' gaps by up to 0.9 eV.", "Without spin–orbit coupling, the gap in r²SCAN+rVV10 of a halide of Tl or Pb is typically about 10% too narrow.", "With spin–orbit coupling a gap in r²SCAN+rVV10 is usually too narrow, so it needn't be nearer the real one than the gap without."], "structure": {"cell": {"a": 16.615, "b": 4.758, "c": 11.45, "beta": 125.26}, "sites": [["Tl", "2a", 0, 0, 0], ["Tl", "4i", 0.0864, 0, 0.4214], ["Tl", "4i", 0.2947, 0, 0.195], ["At", "4i", 0.3431, 0, 0.7344], ["Cl", "2d", 0, 0.5, 0.5], ["Cl", "4i", 0.1192, 0, 0.8662]], "relaxed_in": "r²SCAN+rVV10", "starting_structure": "a guess, made by putting other elements into another crystal's structure, with its cell estimated from like compounds, by learned potentials and a fit to DFT's volumes"}, "values": {"filled_shells": {"Tl 6s": {"electrons_per_atom": 1.9, "centre_eV": -4.11, "lower_mark_eV": -5.4, "upper_mark_eV": -0.7}, "Tl 6p": {"electrons_per_atom": 0.9, "centre_eV": null, "lower_mark_eV": null, "upper_mark_eV": -1.1}, "At 6p": {"electrons_per_atom": 5.1, "centre_eV": -1.4, "lower_mark_eV": -3.4, "upper_mark_eV": -0.5}, "Cl 3p": {"electrons_per_atom": 5.4, "centre_eV": -2.59, "lower_mark_eV": -4.5, "upper_mark_eV": -1.4}}, "shares_within_0.3_eV_of_the_valence_band_top_percent": {"At 6p": 54, "Tl 6s": 27, "Cl 3p": 15, "Tl 6p": 4, "the rest": 1}, "shares_within_0.3_eV_of_the_conduction_band_bottom_percent": {"Tl 6p": 81, "At 6p": 2, "Tl 6s": 2, "Cl 3p": 1, "the rest": 14}, "shares_of_the_highest_filled_state_percent": {"At 6p": 48, "Tl 6s": 30, "Cl 3p": 19, "Tl 6p": 2, "the rest": 1}, "shares_of_the_lowest_empty_state_percent": {"Tl 6p": 84, "the rest": 16}}, "ground_state": {"method": "r²SCAN+rVV10", "program": "our DFT code", "energy_above_hull_meV_per_atom": 39, "magnetic_order": "none"}, "notes_on_the_results": {"notes": ["Part of Tl 6p lies far down, among the s bands, which pull its lower mark down to −14.5 eV, and can pull its centre too, which comes out at −4.06 eV, so neither is given as a value."]}, "run_times": {"this_property": ["Our DFT code, r²SCAN+rVV10 single point with density of states (10 atoms, 6×6×6 k-mesh, 13×13×13 k-mesh for the density of states): 2.4 min on 16 vCPUs (Intel Xeon)."]}}